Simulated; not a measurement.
{"material": "Fm-3m HfC(100) on I4mm Pb₂ZrTiO₆(100) [perovskite (110)]", "family": "metals on semiconductors and insulators", "design": {"substrate": "Pb2ZrTiO6", "film": "HfC", "fit": 1}, "method": "One abrupt interface between two stoichiometric slabs in vacuum, at 0 K, with the film strained to the substrate. Indices are on the axes of each space group's standard setting. Each crystal was relaxed beforehand in r²SCAN+rVV10 in VASP. The learned potential PET-MAD ranked its faces and endings, and with D3 chose the arrangement, and but for magnetic metals and some other magnets set the film's thinning and inner displacements and each slab's far face, which DFT holds as they are. r²SCAN+rVV10 in our DFT code (PAW, 480 eV, dipole correction) relaxed up to 6 Å on each side of the interface, and the same atoms of each slab alone, for up to three pairs of endings. The values are those of the pair with the highest work of separation less the cost of its two cuts, which is the potential's less what the bare slabs gain in DFT. Band edges are those of the unstrained bulk crystals in HSE06, plus any spin–orbit shift, lined up by the atoms' potentials in each slab's middle, and followed to the interface along any field there. The spin–orbit shifts of Pb₂ZrTiO₆ are HSE06's own, on that build. They're how far the whole zone's edges move, against the mean potential, when the coupling is turned on.", "check_against_measurements": {"summary": "The barriers were compared with published measurements on 249 pairs, whatever face was measured and with a pair's two barriers related by its measured gap, and were 0.45 eV off for electrons and 0.53 for holes (root mean square), with the largest misses on wide gaps. Their differences between two substrates under one metal beat predicting none, though for electrons only narrowly without the gaps of over 5 eV, but those between two metals on one substrate didn't: they were 0.44 eV off against 0.38, though 70% of those measured at 0.2 eV or more had the right sign. The works were compared with those of 62 pairs, mostly from liquid drops on ceramics or glass and then raised by 28% (the median by which the solid metals' calculated surface energies exceed their liquids' measured surface tensions), and were 0.76 J/m² too high on average, most of all on nitrides, SiC and diamond, and their differences were worse than predicting none (1.04 against 0.54 J/m²). The dipole is unchecked. Where two metals' barriers were calculated to differ by 0.65 eV or more, the measured difference was typically a third of that, so a ranking of metals is the calculation's, and may not hold in real contacts. The 25 electron barriers that were calculated at 0.6 eV or less, with 1.5 eV or more for holes, were 0.5 eV too low on average. About a fifth of the library was added after this comparison: most of its magnets, ordered alloys and semimetals, every crystal of over 24 atoms, and those with Pr, Nd or a noble gas. Eleven electron barriers with those metals, seven of them Cr's, were then 0.77 eV off, or 0.43 without Cr on BN, which was 2.2 eV too low. Three more were stopped unfinished.", "properties": {"electron barrier": {"bar": "missed, with an error in a change of substrate of 0.63 eV, against a bar of 0.40 and 1.31 for predicting no change", "least_change_taken_as_resolved": "0.65 eV"}, "hole barrier": {"bar": "missed, with an error in a change of substrate of 0.80 eV, against a bar of 0.40 and 1.71 for predicting no change", "least_change_taken_as_resolved": "0.8 eV"}}, "failed": {"a barrier's change between two metals on one substrate": "an error of 0.44 eV, against a bar of 0.40 and 0.38 for predicting no change", "work of separation": "an error in a change of 1.04 J/m², against a bar of 0.45 and 0.54 for predicting no change"}}, "known_limit": "Against measurements of liquid metals on crystals with a gap, this method's works of separation did worse than predicting no change. They are those of ideal, clean faces, and can be many times the measured ones, above all on diamond, SiC and nitrides. Our DFT code often warns that a k-mesh, which is shifted off Γ, lacks the crystal's symmetry. For 107 bulk crystals with that warning, the HSE06 gaps were within 0.1 eV of VASP's. Its effect on the slabs is untested.", "warnings": ["Pb₂ZrTiO₆ is a small ordered cell, which stands for a crystal whose mixed atoms are usually disordered. Its gap and band edges may differ from a random one's by a few tenths of an eV.", "Nothing tests how far the two crystals would react in time, or whether this interface could be grown. Other faces, endings or oxygen contents can give very different values."], "caution": "Some of these results are doubtful; see the notes after them.", "substrate": {"formula": "Pb2ZrTiO6", "space_group": "I4mm", "lattice_lengths_A": [5.683, 5.683, 8.287], "face": "(100)", "cells_in_the_ending": 1, "outer_planes_before_relaxing": "O₂, Pb₂ZrTiO₂ at 1.5 Å, O₄ at 2.9 Å (the cut goes through a plane of O₄, and leaves it partly filled, with O₂)", "on_the_relaxed_bare_face": "each element's outermost atom lies at a depth of 0.0 Å for Pb, 0.2 Å for O, 1.7 Å for Zr and 2.1 Å for Ti", "hse06_gap_eV": 3.11, "r2scan_rvv10_gap_without_spin_orbit_coupling_eV": 2.58, "spin_orbit_coupling_included": true, "bare_ionisation_energy_eV": 6.41, "bare_electron_affinity_eV": 3.3}, "film": {"formula": "HfC", "space_group": "Fm-3m", "lattice_lengths_A": [4.632, 4.632, 4.632], "face": "(100)", "cells_in_the_ending": 1, "outer_planes_before_relaxing": "HfC, HfC at 2.3 Å", "on_the_relaxed_bare_face": "each element's outermost atom lies at a depth of 0.0 Å for C and 0.1 Å for Hf", "note": "The lattice lengths are the unstrained crystal's, and the bare levels the strained film's.", "bare_work_function_eV": 4.13}, "fit": "9 cells of HfC(100) on 2 of Pb₂ZrTiO₆(100), with [02-1] along [011], in 94.2 Å² and 230 atoms; the film is strained by +2.5% and −4.9% in the plane and +0.4% along its normal", "values": {"electron_barrier_eV": 0.52, "hole_barrier_eV": 2.59, "work_of_separation_J_per_m2": 1.46, "shortest_distance_across_A": 2.07, "interface_dipole_eV": 0.3}, "standard_errors": {}, "definitions": {"electron_barrier_eV": "The substrate's conduction edge less the Fermi level.", "hole_barrier_eV": "The Fermi level less the substrate's valence edge.", "work_of_separation_J_per_m2": "The energy to part the interface into two relaxed slabs, with the film still strained.", "shortest_distance_across_A": "The shortest distance between an atom of the substrate and one of the film.", "interface_dipole_eV": "How far joining raises the film's levels against the substrate's, from where a common vacuum level puts them."}, "search": ["the learned potential PET-MAD, with D3's dispersion, relaxed 32 placings, and has a work of separation of 1.78 J/m² for this one", "Pb₂ZrTiO₆ ends, before relaxing and in one cell of its face, in O₂, Pb₂ZrTiO₂ at 1.5 Å, O₄ at 2.9 Å (the cut goes through a plane of O₄, and leaves it partly filled, with O₂)", "HfC ends, before relaxing and in one cell of its face, in HfC, HfC at 2.3 Å", "Pb₂ZrTiO₆'s indices are on its ordered cell's axes, and its (100) is the (110) face of its parent perovskite"], "other_endings": [], "bonding": "shortest distance across 2.07 Å (Hf–O, the film's atom first); contacts within 1.17 times their covalent radii and 0.7 Å of both atoms' shortest: Hf–O 9.6 per nm² at 2.07–2.45 Å, C–Ti 1.1 per nm² at 2.08 Å, C–Zr 2.1 per nm² at 2.29–2.60 Å", "structure": {"cell_A": [[5.683, 8.287, 0.0], [-5.683, 8.287, 0.0], [0.0, 0.0, 44.8]], "symbols": "O O Pb Pb Zr Ti O O O O O O Pb Pb Zr Ti O O O O O O Pb Pb Zr Ti O O O O O O Pb Pb Zr Ti O O O O O O Pb Pb Zr Ti O O O O O O Pb Pb Zr Ti O O O O O O Pb Pb Zr Ti O O O O O O Pb Pb Zr Ti O O O O O O Pb Pb Zr Ti O O O O O O Pb Pb Zr Ti O O O O O O Pb Pb Zr Ti O O O O O O Pb Pb Zr Ti O O O O O O Pb Pb Zr Ti O O O O O O Pb Pb Zr Ti O O O O Hf C Hf C Hf C Hf C Hf C Hf C Hf C Hf C Hf C Hf C Hf C Hf C Hf C Hf C Hf C Hf C Hf C Hf C Hf C Hf C Hf C Hf C Hf C Hf C Hf C Hf C Hf C Hf C Hf C Hf C Hf C Hf C Hf C Hf C Hf C Hf C Hf C Hf C Hf C Hf C Hf C Hf C Hf C Hf C Hf C", "substrate_atoms": 140, "positions_from_the_learned_potential_A": [[1.81, 6.65, 7.3], [-1.33, 10.69, 7.26], [-2.9, 8.49, 8.26], [-2.56, 12.51, 7.99], [0.25, 14.78, 8.44], [-0.09, 10.62, 8.53], [-0.2, 4.53, 8.4], [0.29, 8.75, 8.5], [-1.11, 10.74, 10.02], [1.73, 2.71, 9.38], [1.28, 6.54, 10.08], [4.04, 6.8, 9.64], [-0.1, 12.59, 11.33], [0.16, 8.4, 11.28], [-2.87, 10.69, 11.13], [2.92, 6.5, 11.13], [-3.03, 8.72, 11.1], [3.03, 4.66, 11.2], [1.46, 6.78, 12.58], [4.22, 6.78, 12.58], [-1.38, 10.92, 12.66], [1.38, 2.64, 12.66], [-2.84, 8.36, 14.04], [2.84, 4.21, 14.04], [-0.0, 14.78, 14.04], [-0.0, 10.65, 14.04], [0.0, 4.54, 14.04], [-0.0, 8.82, 14.04], [-1.38, 10.92, 15.42], [1.38, 2.64, 15.42], [1.46, 6.78, 15.5], [4.22, 6.78, 15.5], [-0.0, 12.5, 16.88], [-0.0, 8.36, 16.88], [-2.84, 10.63, 16.88], [2.84, 6.51, 16.88], [-2.84, 8.68, 16.88], [2.84, 4.67, 16.88], [1.46, 6.78, 18.26], [4.22, 6.78, 18.26], [-1.38, 10.92, 18.35], [1.38, 2.64, 18.35], [-2.84, 8.36, 19.73], [2.84, 4.21, 19.73], [-0.0, 14.78, 19.73], [-0.0, 10.65, 19.73], [0.0, 4.54, 19.73], [-0.0, 8.82, 19.73], [-1.38, 10.92, 21.1], [1.38, 2.64, 21.1], [1.44, 6.84, 21.18], [4.16, 6.85, 21.19], [0.04, 12.6, 22.31], [0.34, 8.48, 22.54], [-2.86, 10.49, 22.59], [2.8, 6.46, 22.67], [-2.97, 8.51, 22.62], [2.75, 4.67, 22.48], [1.32, 6.7, 23.85], [4.29, 6.62, 23.92], [-1.59, 10.8, 24.13], [1.2, 2.66, 23.74], [-3.81, 8.23, 25.58], [2.33, 4.09, 25.27], [-1.04, 14.47, 25.94], [-0.33, 2.43, 26.02], [-0.12, 4.68, 26.0], [0.05, 8.87, 25.35], [1.48, 2.21, 26.23], [2.5, 6.62, 26.18], [-3.87, 6.65, 7.3], [-1.33, 2.4, 7.26], [2.78, 8.49, 8.26], [-2.56, 4.22, 7.99], [0.25, 6.49, 8.44], [-0.09, 2.33, 8.53], [-0.2, 12.82, 8.4], [0.29, 0.46, 8.5], [-1.11, 2.46, 10.02], [1.73, 11.0, 9.38], [-4.41, 6.54, 10.08], [-1.64, 6.8, 9.64], [-0.1, 4.3, 11.33], [-5.52, 8.4, 11.28], [2.81, 10.69, 11.13], [-2.76, 6.5, 11.13], [2.65, 8.72, 11.1], [-2.65, 4.66, 11.2], [-4.22, 6.78, 12.58], [-1.46, 6.78, 12.58], [-1.38, 2.64, 12.66], [1.38, 10.92, 12.66], [2.84, 8.36, 14.04], [-2.84, 4.21, 14.04], [-0.0, 6.49, 14.04], [-0.0, 2.36, 14.04], [0.0, 12.82, 14.04], [-0.0, 0.53, 14.04], [-1.38, 2.64, 15.42], [1.38, 10.92, 15.42], [-4.22, 6.78, 15.5], [-1.46, 6.78, 15.5], [-0.0, 4.21, 16.88], [-0.0, 0.07, 16.88], [2.84, 10.63, 16.88], [-2.84, 6.51, 16.88], [2.84, 8.68, 16.88], [-2.84, 4.67, 16.88], [-4.22, 6.78, 18.26], [-1.46, 6.78, 18.26], [-1.38, 2.64, 18.35], [1.38, 10.92, 18.35], [2.84, 8.36, 19.73], [-2.84, 4.21, 19.73], [-0.0, 6.49, 19.73], [-0.0, 2.36, 19.73], [0.0, 12.82, 19.73], [-0.0, 0.53, 19.73], [-1.38, 2.64, 21.1], [1.38, 10.92, 21.1], [-4.41, 6.72, 21.37], [-1.57, 6.71, 21.05], [0.18, 4.24, 22.47], [5.48, 8.31, 22.49], [2.91, 10.85, 22.69], [-2.61, 6.56, 22.5], [2.75, 8.83, 22.64], [-3.0, 4.7, 22.57], [0.97, 14.37, 26.11], [-1.38, 6.54, 23.84], [-1.59, 2.63, 24.44], [1.13, 11.06, 23.91], [2.67, 8.96, 25.5], [-2.71, 4.85, 25.63], [0.02, 6.83, 25.57], [-0.04, 10.75, 25.26], [-0.95, 12.4, 26.12], [5.06, 8.7, 26.09], [1.41, 10.72, 26.54], [-1.91, 7.11, 26.22], [4.91, 8.54, 37.45], [-4.24, 8.08, 37.54], [-4.24, 8.08, 35.19], [4.91, 8.54, 35.24], [4.91, 8.54, 32.91], [-4.24, 8.08, 32.9], [-4.24, 8.09, 30.59], [4.92, 8.55, 30.57], [4.91, 8.56, 28.26], [-4.2, 8.11, 28.25], [-3.93, 10.38, 37.45], [-1.72, 9.92, 37.54], [-1.72, 9.92, 35.19], [-3.93, 10.38, 35.24], [-3.93, 10.38, 32.91], [-1.72, 9.92, 32.9], [-1.71, 9.91, 30.61], [-3.93, 10.38, 30.58], [-3.87, 10.38, 28.3], [-1.68, 9.93, 28.23], [-1.4, 12.22, 37.45], [0.81, 11.76, 37.54], [0.81, 11.76, 35.19], [-1.4, 12.22, 35.24], [-1.4, 12.22, 32.91], [0.81, 11.76, 32.9], [0.79, 11.78, 30.67], [-1.41, 12.23, 30.61], [-1.37, 12.2, 28.28], [0.76, 11.9, 28.52], [1.12, 14.06, 37.45], [-2.35, 5.32, 37.54], [-2.35, 5.32, 35.19], [1.12, 14.06, 35.24], [1.12, 14.07, 32.91], [-2.35, 5.32, 32.9], [-2.34, 5.32, 30.6], [1.12, 14.1, 30.6], [1.13, 14.07, 28.31], [-2.38, 5.23, 28.27], [-2.03, 7.62, 37.45], [0.18, 7.16, 37.54], [0.18, 7.16, 35.19], [-2.03, 7.62, 35.24], [-2.03, 7.62, 32.91], [0.18, 7.16, 32.9], [0.18, 7.14, 30.58], [-2.02, 7.61, 30.57], [-2.01, 7.61, 28.25], [0.19, 7.14, 28.14], [0.49, 9.46, 37.45], [2.7, 9.0, 37.54], [2.7, 9.0, 35.19], [0.49, 9.46, 35.24], [0.49, 9.46, 32.91], [2.7, 9.0, 32.9], [2.7, 8.98, 30.59], [0.49, 9.45, 30.55], [0.5, 9.51, 28.26], [2.72, 8.96, 28.31], [3.02, 11.3, 37.45], [-0.45, 2.55, 37.54], [-0.45, 2.56, 35.19], [3.02, 11.3, 35.24], [3.02, 11.3, 32.91], [-0.45, 2.56, 32.9], [-0.46, 2.56, 30.61], [3.02, 11.29, 30.58], [2.88, 11.31, 28.36], [-0.56, 2.57, 28.05], [-0.14, 4.86, 37.45], [2.07, 4.39, 37.54], [2.07, 4.4, 35.19], [-0.14, 4.86, 35.24], [-0.14, 4.86, 32.91], [2.07, 4.4, 32.9], [2.07, 4.4, 30.58], [-0.15, 4.84, 30.55], [-0.14, 4.82, 28.21], [2.08, 4.37, 28.3], [2.39, 6.7, 37.45], [-1.09, 14.52, 37.54], [-1.09, 14.53, 35.19], [2.39, 6.7, 35.24], [2.39, 6.7, 32.91], [-1.09, 14.53, 32.9], [-1.09, 14.54, 30.61], [2.38, 6.69, 30.59], [2.38, 6.69, 28.24], [-1.08, 14.56, 28.22]], "relaxed_positions_A": [[1.81, 6.65, 7.3], [-1.33, 10.69, 7.26], [-2.9, 8.49, 8.26], [-2.56, 12.51, 7.99], [0.25, 14.78, 8.44], [-0.09, 10.62, 8.53], [-0.2, 4.53, 8.4], [0.29, 8.75, 8.5], [-1.11, 10.74, 10.02], [1.73, 2.71, 9.38], [1.28, 6.54, 10.08], [4.04, 6.8, 9.64], [-0.1, 12.59, 11.33], [0.16, 8.4, 11.28], [-2.87, 10.69, 11.13], [2.92, 6.5, 11.13], [-3.03, 8.72, 11.1], [3.03, 4.66, 11.2], [1.46, 6.78, 12.58], [4.22, 6.78, 12.58], [-1.38, 10.92, 12.66], [1.38, 2.64, 12.66], [-2.84, 8.36, 14.04], [2.84, 4.21, 14.04], [0.0, 14.78, 14.04], [0.0, 10.65, 14.04], [0.0, 4.54, 14.04], [0.0, 8.82, 14.04], [-1.38, 10.92, 15.42], [1.38, 2.64, 15.42], [1.46, 6.78, 15.5], [4.22, 6.78, 15.5], [0.0, 12.5, 16.88], [0.0, 8.36, 16.88], [-2.84, 10.63, 16.88], [2.84, 6.51, 16.88], [-2.84, 8.68, 16.88], [2.84, 4.67, 16.88], [1.46, 6.78, 18.26], [4.22, 6.78, 18.26], [-1.38, 10.92, 18.35], [1.38, 2.64, 18.35], [-2.84, 8.36, 19.73], [2.84, 4.21, 19.73], [0.0, 14.78, 19.73], [0.0, 10.65, 19.73], [0.0, 4.54, 19.73], [0.0, 8.82, 19.73], [-1.38, 10.92, 21.1], [1.38, 2.64, 21.1], [1.44, 6.84, 21.16], [4.15, 6.86, 21.16], [0.04, 12.6, 22.33], [0.31, 8.49, 22.58], [-2.87, 10.49, 22.6], [2.8, 6.46, 22.65], [-2.97, 8.5, 22.57], [2.75, 4.67, 22.47], [1.32, 6.68, 23.82], [4.29, 6.63, 23.89], [-1.6, 10.77, 24.14], [1.18, 2.63, 23.74], [-3.77, 8.22, 25.56], [2.36, 4.1, 25.3], [-1.01, 14.49, 25.93], [-0.29, 2.42, 26.01], [-0.12, 4.67, 26.0], [0.07, 8.84, 25.3], [1.51, 2.19, 26.23], [2.49, 6.61, 26.17], [-3.87, 6.65, 7.3], [-1.33, 2.4, 7.26], [2.78, 8.49, 8.26], [-2.56, 4.22, 7.99], [0.25, 6.49, 8.44], [-0.09, 2.33, 8.53], [-0.2, 12.82, 8.4], [0.29, 0.46, 8.5], [-1.11, 2.46, 10.02], [1.73, 11.0, 9.38], [-4.41, 6.54, 10.08], [-1.64, 6.8, 9.64], [-0.1, 4.3, 11.33], [-5.52, 8.4, 11.28], [2.81, 10.69, 11.13], [-2.76, 6.5, 11.13], [2.65, 8.72, 11.1], [-2.65, 4.66, 11.2], [-4.22, 6.78, 12.58], [-1.46, 6.78, 12.58], [-1.38, 2.64, 12.66], [1.38, 10.92, 12.66], [2.84, 8.36, 14.04], [-2.84, 4.21, 14.04], [0.0, 6.49, 14.04], [0.0, 2.36, 14.04], [0.0, 12.82, 14.04], [0.0, 0.53, 14.04], [-1.38, 2.64, 15.42], [1.38, 10.92, 15.42], [-4.22, 6.78, 15.5], [-1.46, 6.78, 15.5], [0.0, 4.21, 16.88], [0.0, 0.07, 16.88], [2.84, 10.63, 16.88], [-2.84, 6.51, 16.88], [2.84, 8.68, 16.88], [-2.84, 4.67, 16.88], [-4.22, 6.78, 18.26], [-1.46, 6.78, 18.26], [-1.38, 2.64, 18.35], [1.38, 10.92, 18.35], [2.84, 8.36, 19.73], [-2.84, 4.21, 19.73], [0.0, 6.49, 19.73], [0.0, 2.36, 19.73], [0.0, 12.82, 19.73], [0.0, 0.53, 19.73], [-1.38, 2.64, 21.1], [1.38, 10.92, 21.1], [-4.42, 6.71, 21.38], [-1.59, 6.7, 21.02], [0.2, 4.24, 22.5], [5.5, 8.32, 22.5], [2.92, 10.84, 22.69], [-2.62, 6.56, 22.49], [2.73, 8.83, 22.63], [-3.03, 4.7, 22.56], [0.98, 14.37, 26.09], [-1.38, 6.52, 23.82], [-1.59, 2.63, 24.45], [1.13, 11.07, 23.9], [2.69, 8.94, 25.46], [-2.7, 4.84, 25.57], [0.05, 6.82, 25.58], [-0.04, 10.75, 25.28], [-0.93, 12.41, 26.09], [5.08, 8.7, 26.07], [1.41, 10.68, 26.52], [-1.87, 7.08, 26.23], [4.93, 8.54, 37.48], [-4.22, 8.07, 37.56], [-4.22, 8.08, 35.21], [4.93, 8.54, 35.27], [4.93, 8.54, 32.93], [-4.22, 8.08, 32.93], [-4.22, 8.08, 30.59], [4.94, 8.55, 30.58], [4.92, 8.57, 28.26], [-4.16, 8.11, 28.25], [-3.91, 10.38, 37.48], [-1.7, 9.92, 37.56], [-1.7, 9.92, 35.21], [-3.91, 10.38, 35.27], [-3.91, 10.38, 32.93], [-1.7, 9.92, 32.93], [-1.69, 9.91, 30.62], [-3.91, 10.38, 30.6], [-3.86, 10.38, 28.3], [-1.66, 9.93, 28.23], [-1.38, 12.22, 37.48], [0.83, 11.76, 37.56], [0.83, 11.76, 35.21], [-1.38, 12.22, 35.27], [-1.38, 12.22, 32.93], [0.83, 11.76, 32.93], [0.81, 11.77, 30.64], [-1.39, 12.23, 30.61], [-1.35, 12.21, 28.29], [0.8, 11.89, 28.5], [1.14, 14.06, 37.48], [-2.33, 5.31, 37.56], [-2.33, 5.32, 35.21], [1.14, 14.06, 35.27], [1.14, 14.06, 32.93], [-2.33, 5.32, 32.93], [-2.32, 5.32, 30.6], [1.14, 14.1, 30.62], [1.15, 14.07, 28.31], [-2.36, 5.24, 28.3], [-2.01, 7.62, 37.48], [0.2, 7.15, 37.56], [0.2, 7.16, 35.21], [-2.01, 7.62, 35.27], [-2.01, 7.62, 32.93], [0.2, 7.16, 32.93], [0.2, 7.14, 30.59], [-2.0, 7.61, 30.59], [-1.98, 7.61, 28.24], [0.22, 7.14, 28.15], [0.51, 9.46, 37.48], [2.72, 9.0, 37.56], [2.72, 9.0, 35.21], [0.51, 9.46, 35.27], [0.51, 9.46, 32.93], [2.72, 9.0, 32.93], [2.72, 8.98, 30.59], [0.51, 9.44, 30.57], [0.53, 9.49, 28.26], [2.73, 8.95, 28.31], [3.04, 11.3, 37.48], [-0.43, 2.55, 37.56], [-0.43, 2.55, 35.21], [3.04, 11.3, 35.27], [3.04, 11.3, 32.93], [-0.43, 2.55, 32.93], [-0.43, 2.55, 30.63], [3.04, 11.29, 30.59], [2.92, 11.31, 28.34], [-0.52, 2.56, 28.07], [-0.12, 4.85, 37.48], [2.09, 4.39, 37.56], [2.09, 4.4, 35.21], [-0.12, 4.85, 35.27], [-0.12, 4.85, 32.93], [2.09, 4.4, 32.93], [2.09, 4.4, 30.58], [-0.12, 4.85, 30.56], [-0.12, 4.81, 28.22], [2.11, 4.37, 28.28], [2.41, 6.7, 37.48], [-1.06, 14.52, 37.56], [-1.06, 14.52, 35.21], [2.41, 6.69, 35.27], [2.41, 6.7, 32.93], [-1.06, 14.52, 32.93], [-1.07, 14.54, 30.62], [2.41, 6.69, 30.61], [2.4, 6.69, 28.23], [-1.06, 14.56, 28.22]], "largest_force_eV_per_A": 0.026}, "notes_on_the_results": {"warnings": ["Pb₂ZrTiO₆'s bare levels, and so the dipole, are those of its partly filled plane, and may be far from a real surface's. So may the line-up, where the crystals hardly bond.", "The joined cell has rearranged, moving an atom of O in Pb₂ZrTiO₆ by 2.3 Å, and another search could end elsewhere.", "Alone, the slab of Pb₂ZrTiO₆ has rearranged, moving an atom of O by 2.7 Å. Its bare levels are that slab's, and the work is measured against it.", "The comparison with measurements had no search of the whole zone, and took every spin–orbit shift from r²SCAN, so it doesn't test how the edges of Pb₂ZrTiO₆ are found here."]}, "run_times": ["structure search with the learned potential PET-MAD and D3 (230 atoms): 741 s on 16 vCPUs (Intel Xeon).", "r²SCAN+rVV10 potentials and edges of a bulk crystal in our DFT code (10 atoms): 7 s on 16 vCPUs (AMD EPYC).", "HSE06 band edges of a bulk crystal in our DFT code (10 atoms): 39 s on 16 vCPUs (Intel Xeon).", "r²SCAN+rVV10 relaxation of a slab in our DFT code, 3 runs (90 to 230 atoms): 74 to 1,093 s each on 16 vCPUs (AMD EPYC).", "r²SCAN+rVV10 single point of a slab in our DFT code (230 atoms): 362 s on 60 vCPUs (AMD EPYC).", "r²SCAN+rVV10 single point of a slab in our DFT code, 2 runs (90 to 140 atoms): 70 to 273 s each on 16 vCPUs (AMD EPYC).", "HSE06 band edges of Pb₂ZrTiO₆, at listed points and over the zone, in our DFT code (10 atoms): 21 s on 16 vCPUs (AMD EPYC).", "HSE06 band edges of Pb₂ZrTiO₆ over the zone, without and with spin–orbit coupling, each started from r²SCAN, in our DFT code (10 atoms): 351 s on 16 vCPUs (Intel Xeon)."]}